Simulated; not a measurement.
{"material": "I4/mmm Bi₂O₂Te(112) on R-3m RbNdS₂(0001)", "family": "junctions of semiconductors and insulators", "design": {"substrate": "RbNdS2", "film": "Bi2O2Te", "fit": 1}, "method": "One abrupt interface between two stoichiometric slabs in vacuum, at 0 K, with the film strained to the substrate. Indices are on the axes of each space group's standard setting. Each crystal was relaxed beforehand in r²SCAN+rVV10 in VASP. The learned potential PET-MAD ranked its faces and endings, and with D3 chose the arrangement, and but for magnetic metals and some other magnets set the film's thinning and inner displacements and each slab's far face, which DFT holds as they are. r²SCAN+rVV10 in our DFT code (PAW, 480 eV, dipole correction) relaxed up to 6 Å on each side of the interface, and the same atoms of each slab alone, for up to three pairs of endings. The values are those of the pair with the highest work of separation less the cost of its two cuts, which is the potential's less what the bare slabs gain in DFT. Band edges are those of the unstrained bulk crystals in HSE06, plus any spin–orbit shift, lined up by the atoms' potentials in each slab's middle, and followed to the interface along any field there. The spin–orbit shifts of Bi₂O₂Te are HSE06's own, on that build. They're how far the whole zone's edges move, against the mean potential, when the coupling is turned on. The spin–orbit shifts of RbNdS₂ are from r²SCAN in VASP.", "check_against_measurements": {"summary": "The valence offsets were compared with published measurements on 103 pairs, whatever face was measured, and the conduction offsets on 40, many of them derived from measured gaps. They were 0.91 and 0.93 eV off (root mean square). Half of the valence offsets were within 0.38 eV, but 19 missed by over 1 eV, and the worst by 3.9 eV. Sorted afterwards, those with a face that is said to be made neutral by a partly filled plane, or with a warning of a field, did no better than predicting no change, and those with a gap of over 6 eV were about 1.2 eV off. The work and the dipole are unchecked. About a fifth of the library was added after this comparison: most of its magnets, ordered alloys and semimetals, every crystal of over 24 atoms, and those with Pr, Nd or a noble gas.", "properties": {"valence offset": {"bar": "missed, with a mean error in a change of 0.92 eV, against a bar of 0.35 and 1.76 for predicting no change", "least_change_taken_as_resolved": "0.95 eV"}, "conduction offset": {"bar": "missed, with a mean error in a change of 0.70 eV, against a bar of 0.35 and 1.42 for predicting no change", "least_change_taken_as_resolved": "0.95 eV"}}}, "known_limit": "Our DFT code often warns that a k-mesh, which is shifted off Γ, lacks the crystal's symmetry. For 107 bulk crystals with that warning, the HSE06 gaps were within 0.1 eV of VASP's. Its effect on the slabs is untested.", "warnings": ["The 4f electrons of Nd are held in the core, as for a trivalent atom, by pslibrary's PAW files with an added f projector that was set by agreement with VASP.", "In real RbNdS₂, 4f levels can lie inside this gap, which may then be narrower, and neither code has them.", "Nothing tests how far the two crystals would react in time, or whether this interface could be grown. Other faces, endings or oxygen contents can give very different values."], "caution": "Some of these results are doubtful; see the notes after them.", "substrate": {"formula": "RbNdS2", "space_group": "R-3m", "lattice_lengths_A": [4.196, 4.196, 22.913], "face": "(0001)", "cells_in_the_ending": 2, "outer_planes_before_relaxing": "Rb, S₂ at 2.3 Å", "on_the_relaxed_bare_face": "each element's outermost atom lies at a depth of 0.0 Å for Rb, 1.9 Å for S and 3.5 Å for Nd", "hse06_gap_eV": 3.08, "r2scan_rvv10_gap_without_spin_orbit_coupling_eV": 2.53, "spin_orbit_coupling_included": true, "bare_ionisation_energy_eV": 2.46, "bare_electron_affinity_eV": -0.61}, "film": {"formula": "Bi2O2Te", "space_group": "I4/mmm", "lattice_lengths_A": [3.98, 3.98, 12.696], "face": "(112)", "cells_in_the_ending": 1, "outer_planes_before_relaxing": "Bi, O₂Te at 0.8 Å, Bi at 1.6 Å, Bi at 2.6 Å", "on_the_relaxed_bare_face": "each element's outermost atom lies at a depth of 0.0 Å for Bi, 0.3 Å for Te and 0.5 Å for O", "note": "The lattice lengths are the unstrained crystal's, and the bare levels the strained film's.", "hse06_gap_eV": 0.1, "r2scan_rvv10_gap_without_spin_orbit_coupling_eV": 0.18, "spin_orbit_coupling_included": true, "bare_ionisation_energy_eV": 4.65, "bare_electron_affinity_eV": 4.56}, "fit": "3 cells of Bi₂O₂Te(112) on 8 of RbNdS₂(0001), with [11-1] along [1-100], in 122.0 Å² and 231 atoms; the film is strained by +4.7% and −0.6% in the plane and −0.9% along its normal", "values": {"valence_offset_eV": 0.49, "conduction_offset_eV": -2.49, "work_of_separation_J_per_m2": 0.45, "shortest_distance_across_A": 2.71, "interface_dipole_eV": 2.68, "alignment": "straddling (type I), with the lower conduction edge in Bi₂O₂Te and the higher valence edge in Bi₂O₂Te"}, "standard_errors": {}, "definitions": {"valence_offset_eV": "The film's valence edge less the substrate's.", "conduction_offset_eV": "The film's conduction edge less the substrate's.", "work_of_separation_J_per_m2": "The energy to part the interface into two relaxed slabs, with the film still strained.", "shortest_distance_across_A": "The shortest distance between an atom of the substrate and one of the film.", "interface_dipole_eV": "How far joining raises the film's levels against the substrate's, from where a common vacuum level puts them."}, "search": ["the learned potential PET-MAD, with D3's dispersion, relaxed 32 placings, and has a work of separation of 0.56 J/m² for this one", "RbNdS₂(0001) is made neutral by a partly filled outer plane, and ends, before relaxing and in 2 cells of its face, in Rb, S₂ at 2.3 Å", "Bi₂O₂Te ends, before relaxing and in one cell of its face, in Bi, O₂Te at 0.8 Å, Bi at 1.6 Å, Bi at 2.6 Å", "the potential has no spin, and was given La in place of Nd"], "other_endings": [], "bonding": "shortest distance across 2.71 Å (Bi–S, the film's atom first); contacts within 1.17 times their covalent radii and 0.7 Å of both atoms' shortest: Bi–S 0.8 per nm² at 2.71 Å, O–Rb 4.9 per nm² at 2.78–3.31 Å, Bi–Rb 0.8 per nm² at 3.26 Å, Te–Rb 1.6 per nm² at 3.54–3.84 Å", "structure": {"cell_A": [[-6.294, -3.634, 0.0], [8.392, -14.535, 0.0], [0.0, 0.0, 60.48]], "symbols": "Rb S S Nd Nd S S Rb Rb S S Nd Nd S S Rb Rb S S Nd Nd S S Rb Rb S S Nd Nd S S Rb Rb S S Nd Nd S S Rb Rb S S Nd Nd S S Rb Rb S S Nd Nd S S Rb Rb S S Nd Nd S S Rb Rb S S Nd Nd S S Rb Rb S S Nd Nd S S Rb Rb S S Nd Nd S S Rb Rb S S Nd Nd S S Rb Bi O O Te Bi Bi O O Te Bi Bi O O Te Bi Bi O O Te Bi Bi O O Te Bi Bi O O Te Bi Bi O O Te Bi Bi O O Te Bi Bi O O Te Bi Bi O O Te Bi Bi O O Te Bi Bi O O Te Bi Bi O O Te Bi Bi O O Te Bi Bi O O Te Bi Bi O O Te Bi Bi O O Te Bi Bi O O Te Bi Bi O O Te Bi Bi O O Te Bi Bi O O Te Bi Bi O O Te Bi Bi O O Te Bi Bi O O Te Bi Bi O O Te Bi Bi O O Te Bi Bi O O Te Bi", "substrate_atoms": 96, "positions_from_the_learned_potential_A": [[2.07, -10.92, 7.46], [0.01, -12.1, 9.49], [2.07, -8.49, 9.45], [4.21, -9.68, 11.0], [-0.02, -9.7, 11.07], [2.12, -10.89, 12.61], [4.17, -7.28, 12.61], [2.1, -8.48, 14.87], [0.0, -12.11, 14.87], [-0.0, -9.69, 17.16], [4.2, -9.69, 17.16], [-2.1, -10.9, 18.69], [2.1, -10.9, 18.69], [2.1, -8.48, 20.21], [0.0, -12.11, 20.21], [4.2, -9.69, 22.51], [0.0, -9.69, 22.51], [2.08, -10.89, 24.71], [-2.09, -10.87, 24.74], [-0.03, -12.09, 26.35], [2.1, -8.47, 26.31], [4.18, -9.71, 27.8], [0.05, -9.68, 27.93], [2.27, -11.1, 29.92], [-0.03, -7.28, 7.46], [-2.08, -8.47, 9.49], [-0.03, -4.86, 9.45], [2.11, -6.05, 11.0], [-2.12, -6.06, 11.07], [0.02, -7.25, 12.61], [2.07, -3.64, 12.61], [0.0, -4.84, 14.87], [-2.1, -8.48, 14.87], [-2.1, -6.06, 17.16], [2.1, -6.06, 17.16], [-4.2, -7.27, 18.69], [0.0, -7.27, 18.69], [0.0, -4.84, 20.21], [-2.1, -8.48, 20.21], [2.1, -6.06, 22.51], [-2.1, -6.06, 22.51], [-0.02, -7.28, 24.73], [-4.17, -7.27, 24.73], [-2.09, -8.47, 26.42], [0.01, -4.84, 26.3], [2.09, -6.05, 27.82], [-2.08, -6.0, 27.9], [0.14, -7.11, 30.07], [-2.13, -3.65, 7.46], [-4.18, -4.83, 9.49], [6.26, -15.76, 9.45], [0.01, -2.41, 11.0], [4.18, -16.96, 11.07], [-2.08, -3.62, 12.61], [8.37, -14.55, 12.61], [-2.1, -1.21, 14.87], [-4.2, -4.84, 14.87], [-4.2, -2.42, 17.16], [-0.0, -2.42, 17.16], [-6.29, -3.63, 18.69], [-2.1, -3.63, 18.69], [-2.1, -1.21, 20.21], [-4.2, -4.84, 20.21], [0.0, -2.42, 22.51], [-4.2, -2.42, 22.51], [-2.11, -3.65, 24.7], [-6.29, -3.64, 24.69], [-4.21, -4.88, 26.33], [6.3, -15.74, 26.25], [-0.03, -2.43, 27.81], [4.17, -16.94, 27.73], [-2.23, -3.42, 29.89], [4.16, -14.55, 7.46], [2.11, -15.74, 9.49], [4.17, -12.13, 9.45], [6.3, -13.32, 11.0], [2.08, -13.33, 11.07], [4.21, -14.52, 12.61], [6.27, -10.91, 12.61], [4.2, -12.11, 14.87], [2.1, -15.75, 14.87], [2.1, -13.32, 17.16], [6.29, -13.32, 17.16], [0.0, -14.53, 18.69], [4.2, -14.53, 18.69], [4.2, -12.11, 20.21], [2.1, -15.75, 20.21], [6.29, -13.32, 22.51], [2.1, -13.32, 22.51], [4.18, -14.54, 24.68], [-0.01, -14.51, 24.69], [2.05, -15.77, 26.28], [4.2, -12.1, 26.25], [6.25, -13.35, 27.85], [2.11, -13.34, 27.75], [4.05, -14.65, 29.82], [-4.07, -6.21, 53.02], [-1.91, -6.49, 52.58], [-3.23, -4.2, 52.58], [-0.62, -0.98, 52.75], [-1.14, -4.52, 51.95], [-4.4, -3.16, 51.03], [-2.11, -3.47, 50.18], [-0.72, -5.88, 50.18], [-4.59, -6.51, 50.18], [1.43, -6.27, 49.52], [-1.89, -4.92, 48.35], [0.3, -5.3, 47.63], [-1.09, -2.9, 47.63], [-4.94, -3.49, 47.63], [1.1, -3.27, 46.91], [-2.25, -1.91, 45.8], [-0.06, -2.28, 45.08], [1.35, -4.72, 45.08], [-2.5, -5.32, 45.08], [-2.76, -8.72, 44.36], [0.18, -3.73, 43.26], [2.37, -4.11, 42.53], [0.98, -1.7, 42.53], [-2.87, -2.3, 42.53], [-3.12, -5.71, 41.81], [-0.19, -0.71, 40.71], [-4.29, -4.72, 39.98], [-2.88, -7.16, 39.99], [-0.44, -4.13, 39.98], [-0.69, -7.53, 39.26], [-4.05, -6.17, 38.16], [-1.86, -6.55, 37.44], [-3.24, -4.14, 37.44], [-0.8, -1.11, 37.44], [-1.05, -4.48, 36.82], [-4.37, -3.16, 35.57], [-2.21, -3.53, 34.9], [-0.79, -5.96, 34.91], [1.65, -2.92, 34.84], [1.46, -6.28, 34.06], [-1.81, -4.94, 33.22], [0.27, -5.27, 32.44], [-1.04, -2.97, 32.47], [-5.1, -3.56, 32.24], [1.14, -3.26, 31.97], [-1.27, -11.05, 53.02], [0.89, -11.33, 52.58], [-0.44, -9.05, 52.58], [2.17, -5.83, 52.75], [1.66, -9.37, 51.95], [-1.6, -8.01, 51.03], [0.68, -8.32, 50.18], [2.08, -10.72, 50.18], [-1.79, -11.35, 50.18], [4.23, -11.11, 49.52], [0.91, -9.77, 48.35], [3.1, -10.14, 47.63], [1.71, -7.74, 47.63], [-2.14, -8.34, 47.63], [3.9, -8.11, 46.91], [0.54, -6.75, 45.8], [2.73, -7.13, 45.08], [4.14, -9.57, 45.08], [0.29, -10.17, 45.08], [0.04, -13.57, 44.36], [2.98, -8.58, 43.26], [5.17, -8.95, 42.53], [3.78, -6.55, 42.53], [-0.07, -7.15, 42.53], [-0.33, -10.55, 41.81], [2.61, -5.56, 40.71], [-1.49, -9.57, 39.98], [-0.08, -12.01, 39.99], [2.36, -8.97, 39.98], [2.11, -12.38, 39.26], [-1.25, -11.02, 38.16], [0.94, -11.39, 37.44], [-0.45, -8.99, 37.44], [2.0, -5.95, 37.44], [1.76, -9.35, 36.82], [-1.56, -8.0, 35.59], [0.59, -8.37, 34.91], [2.0, -10.8, 34.91], [4.45, -7.78, 34.84], [4.24, -11.13, 34.03], [0.98, -9.76, 33.22], [3.07, -10.09, 32.47], [1.74, -7.8, 32.45], [-2.37, -8.47, 32.28], [3.92, -8.07, 31.98], [1.53, -15.89, 53.02], [3.69, -16.18, 52.58], [2.36, -13.89, 52.58], [4.97, -10.67, 52.75], [4.46, -14.21, 51.95], [1.2, -12.85, 51.03], [3.48, -13.16, 50.18], [4.88, -15.57, 50.18], [1.01, -16.2, 50.18], [-1.37, -1.42, 49.52], [3.71, -14.61, 48.35], [5.9, -14.99, 47.63], [4.51, -12.59, 47.63], [0.66, -13.18, 47.63], [6.7, -12.96, 46.91], [3.34, -11.59, 45.8], [5.53, -11.97, 45.08], [6.94, -14.41, 45.08], [3.09, -15.01, 45.08], [-5.56, -3.88, 44.36], [5.77, -13.42, 43.26], [7.96, -13.8, 42.53], [6.58, -11.39, 42.53], [2.73, -11.99, 42.53], [2.47, -15.4, 41.81], [5.41, -10.4, 40.71], [1.31, -14.41, 39.98], [2.71, -16.85, 39.99], [5.16, -13.82, 39.98], [-3.49, -2.69, 39.26], [1.55, -15.86, 38.16], [3.74, -16.24, 37.44], [2.35, -13.83, 37.44], [4.79, -10.8, 37.44], [4.55, -14.19, 36.84], [1.23, -12.84, 35.57], [3.39, -13.21, 34.92], [4.8, -15.65, 34.92], [7.23, -12.62, 34.85], [-1.36, -1.44, 34.03], [3.75, -14.62, 33.25], [5.84, -14.97, 32.44], [4.51, -12.66, 32.43], [0.5, -13.3, 32.26], [6.7, -12.95, 31.99]], "relaxed_positions_A": [[2.07, -10.92, 7.46], [0.01, -12.1, 9.49], [2.07, -8.49, 9.45], [4.21, -9.68, 11.0], [-0.02, -9.7, 11.07], [2.12, -10.89, 12.61], [4.17, -7.28, 12.61], [2.1, -8.48, 14.87], [0.0, -12.11, 14.87], [0.0, -9.69, 17.16], [4.2, -9.69, 17.16], [-2.1, -10.9, 18.69], [2.1, -10.9, 18.69], [2.1, -8.48, 20.21], [0.0, -12.11, 20.21], [4.2, -9.69, 22.51], [0.0, -9.69, 22.51], [2.11, -10.92, 24.82], [-2.09, -10.88, 24.8], [-0.06, -12.08, 26.37], [2.1, -8.44, 26.35], [4.18, -9.67, 27.88], [0.04, -9.69, 27.89], [2.25, -11.14, 29.88], [-0.03, -7.28, 7.46], [-2.08, -8.47, 9.49], [-0.03, -4.86, 9.45], [2.11, -6.05, 11.0], [-2.12, -6.06, 11.07], [0.02, -7.25, 12.61], [2.07, -3.64, 12.61], [0.0, -4.84, 14.87], [-2.1, -8.48, 14.87], [-2.1, -6.06, 17.16], [2.1, -6.06, 17.16], [-4.2, -7.27, 18.69], [0.0, -7.27, 18.69], [0.0, -4.84, 20.21], [-2.1, -8.48, 20.21], [2.1, -6.06, 22.51], [-2.1, -6.06, 22.51], [-0.01, -7.28, 24.8], [-4.18, -7.27, 24.79], [-2.09, -8.48, 26.41], [0.03, -4.87, 26.34], [2.11, -6.05, 27.82], [-2.09, -6.02, 27.86], [0.13, -7.12, 29.98], [-2.13, -3.65, 7.46], [-4.18, -4.83, 9.49], [6.26, -15.76, 9.45], [0.01, -2.41, 11.0], [4.18, -16.96, 11.07], [-2.08, -3.62, 12.61], [8.37, -14.55, 12.61], [-2.1, -1.21, 14.87], [-4.2, -4.84, 14.87], [-4.2, -2.42, 17.16], [0.0, -2.42, 17.16], [-6.29, -3.63, 18.69], [-2.1, -3.63, 18.69], [-2.1, -1.21, 20.21], [-4.2, -4.84, 20.21], [0.0, -2.42, 22.51], [-4.2, -2.42, 22.51], [-2.11, -3.61, 24.82], [-6.37, -3.64, 24.83], [-4.21, -4.92, 26.35], [6.32, -15.83, 26.37], [0.0, -2.45, 27.89], [4.13, -16.98, 27.71], [-2.29, -3.46, 29.84], [4.16, -14.55, 7.46], [2.11, -15.74, 9.49], [4.17, -12.13, 9.45], [6.3, -13.32, 11.0], [2.08, -13.33, 11.07], [4.21, -14.52, 12.61], [6.27, -10.91, 12.61], [4.2, -12.11, 14.87], [2.1, -15.75, 14.87], [2.1, -13.32, 17.16], [6.29, -13.32, 17.16], [0.0, -14.53, 18.69], [4.2, -14.53, 18.69], [4.2, -12.11, 20.21], [2.1, -15.75, 20.21], [6.29, -13.32, 22.51], [2.1, -13.32, 22.51], [4.23, -14.51, 24.87], [-0.04, -14.58, 24.83], [2.13, -15.72, 26.23], [4.14, -12.04, 26.37], [6.14, -13.39, 28.44], [2.05, -13.37, 27.73], [3.53, -14.95, 29.85], [-3.99, -6.16, 52.83], [-1.83, -6.45, 52.39], [-3.15, -4.16, 52.39], [-0.54, -0.94, 52.56], [-1.06, -4.48, 51.76], [-4.31, -3.12, 50.84], [-2.03, -3.43, 49.99], [-0.64, -5.84, 49.99], [-4.51, -6.47, 49.99], [1.51, -6.23, 49.33], [-1.81, -4.88, 48.16], [0.38, -5.26, 47.44], [-1.0, -2.86, 47.44], [-4.85, -3.45, 47.44], [1.18, -3.22, 46.72], [-2.17, -1.86, 45.61], [0.02, -2.24, 44.89], [1.43, -4.68, 44.89], [-2.42, -5.28, 44.89], [-2.68, -8.68, 44.17], [0.26, -3.69, 43.06], [2.45, -4.06, 42.34], [1.06, -1.66, 42.34], [-2.79, -2.26, 42.34], [-3.04, -5.66, 41.62], [-0.1, -0.67, 40.52], [-4.21, -4.68, 39.79], [-2.8, -7.12, 39.79], [-0.35, -4.09, 39.79], [-0.61, -7.49, 39.07], [-3.97, -6.13, 37.97], [-1.77, -6.5, 37.24], [-3.16, -4.1, 37.25], [-0.72, -1.07, 37.24], [-1.0, -4.41, 36.54], [-4.34, -3.09, 35.41], [-2.16, -3.53, 34.73], [-0.76, -5.93, 34.72], [1.67, -2.87, 34.61], [1.53, -6.22, 33.84], [-1.79, -4.9, 33.06], [0.29, -5.24, 32.27], [-1.01, -2.95, 32.27], [-5.23, -3.58, 31.99], [1.13, -3.23, 31.7], [-1.19, -11.01, 52.83], [0.97, -11.29, 52.39], [-0.35, -9.0, 52.39], [2.25, -5.79, 52.56], [1.74, -9.32, 51.76], [-1.52, -7.97, 50.84], [0.77, -8.28, 49.99], [2.16, -10.68, 49.99], [-1.71, -11.31, 49.99], [4.31, -11.07, 49.33], [0.99, -9.73, 48.16], [3.18, -10.1, 47.44], [1.79, -7.7, 47.44], [-2.06, -8.3, 47.44], [3.98, -8.07, 46.72], [0.63, -6.71, 45.61], [2.82, -7.08, 44.89], [4.23, -9.53, 44.89], [0.38, -10.12, 44.89], [0.12, -13.53, 44.17], [3.06, -8.53, 43.06], [5.25, -8.91, 42.34], [3.86, -6.51, 42.34], [0.01, -7.1, 42.34], [-0.25, -10.51, 41.62], [2.69, -5.51, 40.52], [-1.41, -9.52, 39.79], [-0.0, -11.97, 39.79], [2.44, -8.93, 39.79], [2.19, -12.33, 39.07], [-1.17, -10.97, 37.97], [1.02, -11.35, 37.24], [-0.37, -8.95, 37.25], [2.08, -5.91, 37.24], [1.84, -9.34, 36.54], [-1.52, -7.98, 35.42], [0.64, -8.36, 34.72], [2.02, -10.76, 34.73], [4.52, -7.78, 34.62], [4.45, -11.14, 33.66], [1.03, -9.75, 33.05], [3.12, -10.04, 32.28], [1.79, -7.78, 32.28], [-2.35, -8.46, 32.12], [3.94, -8.04, 31.71], [1.61, -15.85, 52.83], [3.77, -16.14, 52.39], [2.44, -13.85, 52.39], [5.05, -10.63, 52.56], [4.54, -14.17, 51.76], [1.28, -12.81, 50.84], [3.56, -13.12, 49.99], [4.96, -15.53, 49.99], [1.09, -16.16, 49.99], [-1.28, -1.38, 49.33], [3.79, -14.57, 48.16], [5.98, -14.95, 47.44], [4.59, -12.55, 47.44], [0.74, -13.14, 47.44], [6.78, -12.91, 46.72], [3.42, -11.55, 45.61], [5.61, -11.93, 44.89], [7.02, -14.37, 44.89], [3.17, -14.97, 44.89], [-5.47, -3.84, 44.17], [5.86, -13.38, 43.06], [8.05, -13.75, 42.34], [6.66, -11.35, 42.34], [2.81, -11.95, 42.34], [2.55, -15.35, 41.62], [5.49, -10.36, 40.52], [1.39, -14.37, 39.79], [2.8, -16.81, 39.79], [5.24, -13.78, 39.79], [-3.41, -2.64, 39.07], [1.63, -15.82, 37.97], [3.82, -16.19, 37.24], [2.43, -13.79, 37.25], [4.88, -10.76, 37.24], [4.65, -14.12, 36.56], [1.3, -12.84, 35.41], [3.45, -13.21, 34.72], [4.83, -15.6, 34.71], [7.36, -12.56, 34.75], [-1.29, -1.27, 33.67], [3.68, -14.64, 33.09], [5.77, -15.0, 32.1], [4.45, -12.7, 32.09], [0.47, -13.41, 32.01], [6.46, -13.11, 31.12]], "largest_force_eV_per_A": 0.049}, "notes_on_the_results": {"warnings": ["RbNdS₂'s bare levels, and so the dipole, are those of its partly filled plane, and may be far from a real surface's. So may the line-up, where the crystals hardly bond.", "Spin–orbit coupling may close or invert Bi₂O₂Te's gap, so its edges may be out by a few tenths of an eV.", "The comparison with measurements had no search of the whole zone, and took every spin–orbit shift from r²SCAN, so it doesn't test how the edges of Bi₂O₂Te are found here."]}, "run_times": ["structure search with the learned potential PET-MAD and D3 (231 atoms): 430 s on 16 vCPUs (AMD EPYC).", "r²SCAN+rVV10 potentials and edges of a bulk crystal in our DFT code, 2 runs (4 to 5 atoms): 5 to 6 s each on 16 vCPUs (AMD EPYC, Intel Xeon).", "HSE06 band edges of a bulk crystal in our DFT code (4 atoms): 14 s on 16 vCPUs (AMD EPYC).", "HSE06 band edges of a bulk crystal in our DFT code (5 atoms): 6 s on 16 vCPUs (AMD EPYC).", "r²SCAN+rVV10 relaxation of a slab in our DFT code, 3 runs (96 to 231 atoms): 104 to 3,547 s each on 16 vCPUs (AMD EPYC, Intel Xeon).", "r²SCAN+rVV10 single point of a slab in our DFT code (231 atoms): 718 s on 60 vCPUs (Intel Xeon).", "r²SCAN+rVV10 single point of a slab in our DFT code, 2 runs (96 to 135 atoms): 82 to 143 s each on 16 vCPUs (AMD EPYC).", "HSE06 band edges of RbNdS₂, at listed points and over the zone, in our DFT code (4 atoms): 9 s on 16 vCPUs (AMD EPYC).", "HSE06 band edges of Bi₂O₂Te, at listed points and over the zone, in our DFT code (5 atoms): 12 s on 16 vCPUs (AMD EPYC).", "HSE06 band edges of Bi₂O₂Te over the zone, without and with spin–orbit coupling, each started from r²SCAN, in our DFT code (5 atoms): 234 s on 16 vCPUs (Intel Xeon)."]}